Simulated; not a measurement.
{"material": "Fm-3m PbS(100) on R-3 CaPdF₆(11-20)", "family": "junctions of semiconductors and insulators", "design": {"substrate": "CaPdF6", "film": "PbS", "fit": 1}, "method": "One abrupt interface between two stoichiometric slabs in vacuum, at 0 K, with the film strained to the substrate. Indices are on the axes of each space group's standard setting. Each crystal was relaxed beforehand in r²SCAN+rVV10 in VASP. The learned potential PET-MAD ranked its faces and endings, and with D3 chose the arrangement, and but for magnetic metals and some other magnets set the film's thinning and inner displacements and each slab's far face, which DFT holds as they are. r²SCAN+rVV10 in our DFT code (PAW, 480 eV, dipole correction) relaxed up to 6 Å on each side of the interface, and the same atoms of each slab alone, for up to three pairs of endings. The values are those of the pair with the highest work of separation less the cost of its two cuts, which is the potential's less what the bare slabs gain in DFT. Band edges are those of the unstrained bulk crystals in HSE06, plus any spin–orbit shift, lined up by the atoms' potentials in each slab's middle, and followed to the interface along any field there. The spin–orbit shifts of PbS are HSE06's own, on that build. They're how far the whole zone's edges move, against the mean potential, when the coupling is turned on. The spin–orbit shifts of CaPdF₆ are from r²SCAN in VASP.", "check_against_measurements": {"summary": "The valence offsets were compared with published measurements on 103 pairs, whatever face was measured, and the conduction offsets on 40, many of them derived from measured gaps. They were 0.91 and 0.93 eV off (root mean square). Half of the valence offsets were within 0.38 eV, but 19 missed by over 1 eV, and the worst by 3.9 eV. Sorted afterwards, those with a face that is said to be made neutral by a partly filled plane, or with a warning of a field, did no better than predicting no change, and those with a gap of over 6 eV were about 1.2 eV off. The work and the dipole are unchecked. About a fifth of the library was added after this comparison: most of its magnets, ordered alloys and semimetals, every crystal of over 24 atoms, and those with Pr, Nd or a noble gas.", "properties": {"valence offset": {"bar": "missed, with a mean error in a change of 0.92 eV, against a bar of 0.35 and 1.76 for predicting no change", "least_change_taken_as_resolved": "0.95 eV"}, "conduction offset": {"bar": "missed, with a mean error in a change of 0.70 eV, against a bar of 0.35 and 1.42 for predicting no change", "least_change_taken_as_resolved": "0.95 eV"}}}, "known_limit": "Our DFT code often warns that a k-mesh, which is shifted off Γ, lacks the crystal's symmetry. For 107 bulk crystals with that warning, the HSE06 gaps were within 0.1 eV of VASP's. Its effect on the slabs is untested.", "warnings": ["Nothing tests how far the two crystals would react in time, or whether this interface could be grown. Other faces, endings or oxygen contents can give very different values."], "caution": "Some of these results are doubtful; see the notes after them.", "substrate": {"formula": "CaPdF6", "space_group": "R-3", "lattice_lengths_A": [5.058, 5.058, 14.7], "face": "(11-20)", "cells_in_the_ending": 1, "outer_planes_before_relaxing": "F, F₂ at 0.8 Å, CaPd at 1.5 Å, F₃ at 2.4 Å (the cut goes through a plane of F₃, and leaves it partly filled, with F)", "on_the_relaxed_bare_face": "each element's outermost atom lies at a depth of 0.0 Å for F, 1.7 Å for Pd and 2.1 Å for Ca", "hse06_gap_eV": 4.43, "r2scan_rvv10_gap_without_spin_orbit_coupling_eV": 2.65, "spin_orbit_coupling_included": true, "bare_ionisation_energy_eV": 10.71, "bare_electron_affinity_eV": 6.28}, "film": {"formula": "PbS", "space_group": "Fm-3m", "lattice_lengths_A": [5.944, 5.944, 5.944], "face": "(100)", "cells_in_the_ending": 1, "outer_planes_before_relaxing": "PbS, PbS at 3.0 Å", "on_the_relaxed_bare_face": "each element's outermost atom lies at a depth of 0.0 Å for Pb and 0.1 Å for S", "note": "The lattice lengths are the unstrained crystal's, and the bare levels the strained film's.", "hse06_gap_eV": 0.3, "r2scan_rvv10_gap_without_spin_orbit_coupling_eV": 0.59, "spin_orbit_coupling_included": true, "bare_ionisation_energy_eV": 4.33, "bare_electron_affinity_eV": 4.03}, "fit": "5 cells of PbS(100) on 2 of CaPdF₆(11-20), with [001] along [1-10-1], in 85.9 Å² and 208 atoms; the film is strained by +1.6% and −4.4% in the plane and +0.6% along its normal", "values": {"valence_offset_eV": 3.93, "conduction_offset_eV": -0.2, "work_of_separation_J_per_m2": 1.04, "shortest_distance_across_A": 2.23, "interface_dipole_eV": -2.45, "alignment": "straddling (type I), with the lower conduction edge in PbS and the higher valence edge in PbS"}, "standard_errors": {"valence_offset_eV": 0.2, "conduction_offset_eV": 0.2, "interface_dipole_eV": 0.2}, "definitions": {"valence_offset_eV": "The film's valence edge less the substrate's.", "conduction_offset_eV": "The film's conduction edge less the substrate's.", "work_of_separation_J_per_m2": "The energy to part the interface into two relaxed slabs, with the film still strained.", "shortest_distance_across_A": "The shortest distance between an atom of the substrate and one of the film.", "interface_dipole_eV": "How far joining raises the film's levels against the substrate's, from where a common vacuum level puts them.", "standard_errors": "Rough allowances for tied endings, a field in a slab, charge in r²SCAN's bands or a semimetal's gap on the k-mesh. They aren't statistical, and leave out the method's own error."}, "search": ["the learned potential PET-MAD, with D3's dispersion, relaxed 32 placings, and has a work of separation of 1.39 J/m² for this one", "CaPdF₆ ends, before relaxing and in one cell of its face, in F, F₂ at 0.8 Å, CaPd at 1.5 Å, F₃ at 2.4 Å (the cut goes through a plane of F₃, and leaves it partly filled, with F)", "PbS ends, before relaxing and in one cell of its face, in PbS, PbS at 3.0 Å"], "other_endings": [], "bonding": "shortest distance across 2.23 Å (Pb–F, the film's atom first); contacts within 1.17 times their covalent radii and 0.7 Å of both atoms' shortest: Pb–F 2.3 per nm² at 2.23–2.27 Å", "structure": {"cell_A": [[5.704, 0.0, 0.0], [2.438, 15.051, 0.0], [0.0, 0.0, 57.6]], "symbols": "F F F Ca Pd F F F F F F Ca Pd F F F F F F Ca Pd F F F F F F Ca Pd F F F F F F Ca Pd F F F F F F Ca Pd F F F F F F Ca Pd F F F F F F Ca Pd F F F F F F Ca Pd F F F F F F Ca Pd F F F F F F Ca Pd F F F F F F Ca Pd F F F F F F Ca Pd F F F F F F Ca Pd F F F F F F Ca Pd F F F F F F Ca Pd F F F Pb S Pb S Pb S Pb S Pb S Pb S Pb S Pb S Pb S Pb S Pb S Pb S Pb S Pb S Pb S Pb S Pb S Pb S Pb S Pb S Pb S Pb S Pb S Pb S Pb S Pb S Pb S Pb S Pb S Pb S Pb S Pb S Pb S Pb S Pb S Pb S Pb S Pb S Pb S Pb S", "substrate_atoms": 128, "positions_from_the_learned_potential_A": [[3.23, 7.75, 7.01], [2.95, 2.51, 8.14], [5.8, 7.93, 7.73], [3.51, 4.23, 9.4], [2.93, 0.63, 8.57], [1.25, 0.83, 9.54], [4.15, 6.28, 9.06], [5.59, 3.38, 9.58], [3.89, 1.0, 10.23], [1.38, 5.46, 10.38], [2.33, 3.12, 10.93], [5.7, 0.17, 11.2], [0.64, 3.89, 11.27], [4.57, 4.61, 11.64], [5.7, 2.31, 12.1], [3.13, 6.89, 12.15], [1.42, 4.46, 12.92], [3.13, 1.7, 12.88], [5.75, 6.91, 13.01], [3.46, 3.76, 13.7], [2.85, 0.0, 13.7], [1.17, 0.61, 14.39], [3.76, 5.84, 14.55], [5.39, 3.1, 14.68], [3.77, 0.66, 15.24], [0.92, 5.45, 15.37], [2.29, 3.15, 15.54], [5.7, 0.0, 16.23], [6.31, 3.76, 16.23], [4.64, 4.38, 16.92], [6.0, 2.08, 17.08], [3.15, 6.87, 17.21], [1.53, 4.42, 17.77], [3.16, 1.68, 17.9], [5.75, 6.91, 18.07], [3.46, 3.76, 18.76], [2.85, 0.0, 18.76], [1.17, 0.61, 19.44], [3.76, 5.84, 19.61], [5.39, 3.1, 19.74], [3.77, 0.66, 20.3], [0.92, 5.45, 20.43], [2.29, 3.15, 20.6], [5.7, 0.0, 21.29], [6.31, 3.76, 21.29], [4.62, 4.35, 21.99], [6.03, 2.07, 22.15], [3.12, 6.83, 22.22], [1.52, 4.39, 22.91], [3.32, 1.22, 22.78], [5.78, 6.53, 23.15], [3.4, 3.31, 23.5], [5.21, 14.67, 23.67], [1.03, 0.26, 24.06], [3.39, 5.45, 24.53], [4.93, 2.05, 24.6], [6.05, 14.94, 25.42], [5.51, 4.37, 25.7], [1.89, 2.77, 25.15], [2.3, 13.67, 25.27], [5.93, 2.54, 26.13], [4.3, 2.5, 27.21], [0.59, 0.71, 26.65], [1.23, 3.18, 27.66], [2.01, 0.23, 7.01], [4.17, 10.03, 8.14], [4.58, 0.41, 7.73], [4.73, 11.76, 9.4], [4.15, 8.15, 8.57], [2.47, 8.35, 9.54], [5.36, 13.81, 9.06], [6.81, 10.91, 9.58], [5.11, 8.53, 10.23], [2.6, 12.99, 10.38], [3.55, 10.64, 10.93], [6.92, 7.7, 11.2], [1.85, 11.42, 11.27], [5.79, 12.14, 11.64], [6.92, 9.83, 12.1], [4.35, 14.42, 12.15], [2.64, 11.99, 12.92], [4.35, 9.22, 12.88], [6.97, 14.44, 13.01], [4.68, 11.29, 13.7], [4.07, 7.53, 13.7], [2.39, 8.14, 14.39], [4.98, 13.37, 14.55], [6.61, 10.63, 14.68], [4.99, 8.19, 15.24], [2.14, 12.97, 15.37], [3.51, 10.68, 15.54], [6.92, 7.53, 16.23], [7.53, 11.29, 16.23], [5.86, 11.9, 16.92], [7.22, 9.6, 17.08], [4.37, 14.39, 17.21], [2.75, 11.95, 17.77], [4.38, 9.21, 17.9], [6.97, 14.44, 18.07], [4.68, 11.29, 18.76], [4.07, 7.53, 18.76], [2.39, 8.14, 19.44], [4.98, 13.37, 19.61], [6.61, 10.63, 19.74], [4.99, 8.19, 20.3], [2.14, 12.97, 20.43], [3.51, 10.68, 20.6], [6.92, 7.53, 21.29], [7.53, 11.29, 21.29], [5.83, 11.89, 21.97], [7.14, 9.62, 22.22], [4.41, 14.2, 22.02], [2.83, 11.8, 22.89], [4.65, 8.87, 23.2], [6.96, 13.96, 23.19], [4.94, 11.0, 23.76], [4.06, 7.17, 23.84], [2.4, 7.88, 24.55], [4.55, 13.11, 24.55], [6.82, 11.46, 25.16], [5.07, 7.4, 25.48], [2.31, 13.06, 27.39], [3.82, 10.9, 25.67], [1.19, 6.03, 25.19], [2.16, 10.13, 26.25], [6.25, 9.26, 26.97], [1.66, 6.23, 27.31], [3.25, 8.92, 27.4], [5.4, 1.57, 50.59], [2.55, 1.54, 50.52], [2.55, 1.56, 47.74], [5.41, 1.55, 47.8], [5.4, 1.56, 44.63], [2.55, 1.56, 44.63], [2.55, 1.56, 41.64], [5.4, 1.56, 41.64], [5.4, 1.56, 38.65], [2.55, 1.56, 38.65], [2.55, 1.56, 35.66], [5.4, 1.56, 35.66], [5.43, 1.56, 32.57], [2.58, 1.53, 32.74], [2.73, 1.49, 28.9], [5.45, 1.57, 29.92], [2.46, 4.58, 50.59], [5.32, 4.55, 50.52], [5.32, 4.57, 47.74], [2.47, 4.56, 47.8], [2.47, 4.57, 44.63], [5.32, 4.57, 44.63], [5.32, 4.57, 41.64], [2.47, 4.57, 41.64], [2.47, 4.57, 38.65], [5.32, 4.57, 38.65], [5.32, 4.57, 35.66], [2.47, 4.57, 35.66], [2.47, 4.57, 32.58], [5.32, 4.51, 32.66], [5.49, 4.32, 29.36], [2.54, 4.43, 29.92], [2.3, 10.6, 50.59], [5.16, 10.57, 50.52], [5.16, 10.59, 47.74], [2.31, 10.58, 47.8], [2.3, 10.59, 44.63], [5.15, 10.59, 44.63], [5.15, 10.59, 41.64], [2.3, 10.59, 41.64], [2.3, 10.59, 38.65], [5.15, 10.59, 38.65], [5.15, 10.59, 35.66], [2.3, 10.59, 35.66], [2.26, 10.56, 32.46], [5.12, 10.56, 32.79], [4.98, 10.25, 28.65], [2.12, 10.67, 29.8], [5.23, 7.59, 50.59], [2.39, 7.56, 50.52], [2.39, 7.58, 47.74], [5.24, 7.57, 47.8], [5.24, 7.58, 44.63], [2.38, 7.58, 44.63], [2.38, 7.58, 41.64], [5.24, 7.58, 41.64], [5.24, 7.58, 38.65], [2.38, 7.58, 38.65], [2.38, 7.58, 35.66], [5.24, 7.58, 35.66], [5.2, 7.65, 32.45], [2.36, 7.56, 32.72], [2.31, 7.42, 29.11], [5.18, 7.65, 29.76], [5.07, 13.61, 50.59], [2.22, 13.58, 50.52], [2.22, 13.6, 47.74], [5.08, 13.59, 47.8], [5.07, 13.6, 44.63], [2.22, 13.6, 44.63], [2.22, 13.6, 41.64], [5.07, 13.6, 41.64], [5.07, 13.6, 38.65], [2.22, 13.6, 38.65], [2.22, 13.6, 35.66], [5.07, 13.6, 35.66], [5.1, 13.6, 32.43], [2.25, 13.57, 32.77], [2.22, 13.36, 29.57], [5.08, 13.64, 29.67]], "relaxed_positions_A": [[3.23, 7.75, 7.01], [2.95, 2.51, 8.14], [5.8, 7.93, 7.73], [3.51, 4.23, 9.4], [2.93, 0.63, 8.57], [1.25, 0.83, 9.54], [4.15, 6.28, 9.06], [5.59, 3.38, 9.58], [3.89, 1.0, 10.23], [1.38, 5.46, 10.38], [2.33, 3.12, 10.93], [5.7, 0.17, 11.2], [0.64, 3.89, 11.27], [4.57, 4.61, 11.64], [5.7, 2.31, 12.1], [3.13, 6.89, 12.15], [1.42, 4.46, 12.92], [3.13, 1.7, 12.88], [5.75, 6.91, 13.01], [3.46, 3.76, 13.7], [2.85, 0.0, 13.7], [1.17, 0.61, 14.39], [3.76, 5.84, 14.55], [5.39, 3.1, 14.68], [3.77, 0.66, 15.24], [0.92, 5.45, 15.37], [2.29, 3.15, 15.54], [5.7, 0.0, 16.23], [6.31, 3.76, 16.23], [4.64, 4.38, 16.92], [6.0, 2.08, 17.08], [3.15, 6.87, 17.21], [1.53, 4.42, 17.77], [3.16, 1.68, 17.9], [5.75, 6.91, 18.07], [3.46, 3.76, 18.76], [2.85, 0.0, 18.76], [1.17, 0.61, 19.44], [3.76, 5.84, 19.61], [5.39, 3.1, 19.74], [3.77, 0.66, 20.3], [0.92, 5.45, 20.43], [2.29, 3.15, 20.6], [5.7, 0.0, 21.29], [6.31, 3.76, 21.29], [4.63, 4.34, 21.99], [6.0, 2.08, 22.13], [3.09, 6.74, 22.14], [1.59, 4.31, 22.84], [3.29, 1.32, 22.92], [5.87, 6.53, 23.11], [3.56, 3.41, 23.74], [5.26, 14.67, 23.7], [1.08, 0.11, 24.33], [3.19, 5.5, 24.63], [4.99, 1.94, 24.71], [6.19, 14.8, 25.38], [5.58, 4.37, 25.22], [1.99, 2.59, 25.11], [2.34, 13.23, 25.03], [6.06, 2.7, 26.1], [4.47, 2.93, 27.17], [0.82, 1.05, 26.96], [1.38, 3.54, 27.5], [2.01, 0.23, 7.01], [4.17, 10.03, 8.14], [4.58, 0.41, 7.73], [4.73, 11.76, 9.4], [4.15, 8.15, 8.57], [2.47, 8.35, 9.54], [5.36, 13.81, 9.06], [6.81, 10.91, 9.58], [5.11, 8.53, 10.23], [2.6, 12.99, 10.38], [3.55, 10.64, 10.93], [6.92, 7.7, 11.2], [1.85, 11.42, 11.27], [5.79, 12.14, 11.64], [6.92, 9.83, 12.1], [4.35, 14.42, 12.15], [2.64, 11.99, 12.92], [4.35, 9.22, 12.88], [6.97, 14.44, 13.01], [4.68, 11.29, 13.7], [4.07, 7.53, 13.7], [2.39, 8.14, 14.39], [4.98, 13.37, 14.55], [6.61, 10.63, 14.68], [4.99, 8.19, 15.24], [2.14, 12.97, 15.37], [3.51, 10.68, 15.54], [6.92, 7.53, 16.23], [7.53, 11.29, 16.23], [5.86, 11.9, 16.92], [7.22, 9.6, 17.08], [4.37, 14.39, 17.21], [2.75, 11.95, 17.77], [4.38, 9.21, 17.9], [6.97, 14.44, 18.07], [4.68, 11.29, 18.76], [4.07, 7.53, 18.76], [2.39, 8.14, 19.44], [4.98, 13.37, 19.61], [6.61, 10.63, 19.74], [4.99, 8.19, 20.3], [2.14, 12.97, 20.43], [3.51, 10.68, 20.6], [6.92, 7.53, 21.29], [7.53, 11.29, 21.29], [5.85, 11.87, 21.98], [7.21, 9.62, 22.18], [4.38, 14.31, 22.05], [2.81, 11.83, 22.9], [4.68, 8.86, 22.89], [7.02, 14.05, 23.06], [4.9, 10.83, 23.72], [4.01, 7.19, 23.75], [2.32, 8.07, 24.49], [4.68, 12.96, 24.43], [6.65, 11.25, 25.14], [4.95, 7.61, 25.36], [2.27, 13.11, 27.19], [3.59, 11.07, 25.53], [1.11, 6.31, 25.2], [2.09, 10.06, 26.29], [6.31, 9.09, 27.13], [1.31, 6.28, 27.36], [3.31, 8.94, 27.35], [5.38, 1.63, 50.46], [2.53, 1.59, 50.39], [2.53, 1.62, 47.61], [5.38, 1.6, 47.67], [5.38, 1.62, 44.5], [2.53, 1.62, 44.5], [2.53, 1.62, 41.51], [5.38, 1.62, 41.51], [5.38, 1.62, 38.52], [2.53, 1.62, 38.52], [2.53, 1.62, 35.53], [5.38, 1.62, 35.53], [5.43, 1.65, 32.47], [2.59, 1.63, 32.63], [2.46, 1.58, 28.87], [5.5, 1.69, 29.83], [2.44, 4.64, 50.46], [5.3, 4.6, 50.39], [5.3, 4.63, 47.61], [2.45, 4.62, 47.67], [2.44, 4.63, 44.5], [5.3, 4.63, 44.5], [5.3, 4.63, 41.51], [2.44, 4.63, 41.51], [2.44, 4.63, 38.52], [5.3, 4.63, 38.52], [5.3, 4.63, 35.53], [2.44, 4.63, 35.53], [2.48, 4.62, 32.48], [5.34, 4.6, 32.59], [5.42, 4.43, 29.23], [2.5, 4.59, 29.86], [2.28, 10.66, 50.46], [5.14, 10.62, 50.39], [5.13, 10.65, 47.61], [2.28, 10.64, 47.67], [2.28, 10.65, 44.5], [5.13, 10.65, 44.5], [5.13, 10.65, 41.51], [2.28, 10.65, 41.51], [2.28, 10.65, 38.52], [5.13, 10.65, 38.52], [5.13, 10.65, 35.53], [2.28, 10.65, 35.53], [2.22, 10.63, 32.39], [5.07, 10.64, 32.62], [4.97, 10.25, 28.74], [2.11, 10.72, 29.72], [5.21, 7.65, 50.46], [2.37, 7.61, 50.39], [2.36, 7.64, 47.61], [5.22, 7.63, 47.67], [5.21, 7.64, 44.5], [2.36, 7.64, 44.5], [2.36, 7.64, 41.51], [5.21, 7.64, 41.51], [5.21, 7.64, 38.52], [2.36, 7.64, 38.52], [2.36, 7.64, 35.53], [5.21, 7.64, 35.53], [5.16, 7.74, 32.44], [2.33, 7.64, 32.62], [2.15, 7.48, 29.09], [5.09, 7.72, 29.78], [5.05, 13.67, 50.46], [2.2, 13.63, 50.39], [2.2, 13.66, 47.61], [5.05, 13.65, 47.67], [5.05, 13.66, 44.5], [2.2, 13.66, 44.5], [2.2, 13.66, 41.51], [5.05, 13.66, 41.51], [5.05, 13.66, 38.52], [2.2, 13.66, 38.52], [2.2, 13.66, 35.53], [5.05, 13.66, 35.53], [5.04, 13.7, 32.31], [2.2, 13.65, 32.6], [2.15, 13.48, 29.39], [4.98, 13.79, 29.56]], "largest_force_eV_per_A": 0.068}, "notes_on_the_results": {"warnings": ["Alone, the slab of CaPdF₆ carries a field, by which its bare levels were moved 0.14 eV.", "Alone, the slab of CaPdF₆ has states deep in its gap, as a face that isn't fully reconstructed does. Its bare levels, the dipole and the work may therefore be far from a real surface's, and so may the line-up where the crystals hardly bond.", "The slab of PbS carries a field, by which its levels are put 0.15 eV higher at the interface than in its middle. The values are less sure for that.", "Spin–orbit coupling may close or invert PbS's gap, so its edges may be out by a few tenths of an eV.", "In r²SCAN's narrower gaps the two crystals' bands overlap, so charge that passes between them may make the offsets too small.", "The joined cell has rearranged, moving an atom of F in CaPdF₆ by 3.3 Å, and another search could end elsewhere.", "The crystals have begun to react or mix, and the values include that. These atoms have lost at least half of their shortest bonds to their own crystal, and are bonded to the other: 2 F of CaPdF₆ (from Pd to Pb).", "Alone, the slab of CaPdF₆ has rearranged, moving an atom of F by 1.2 Å. Its bare levels are that slab's, and the work is measured against it.", "The comparison with measurements had no search of the whole zone, and took every spin–orbit shift from r²SCAN, so it doesn't test how the edges of PbS are found here."]}, "run_times": ["structure search with the learned potential PET-MAD and D3 (208 atoms): 1,018 s on 16 vCPUs (AMD EPYC).", "r²SCAN+rVV10 potentials and edges of a bulk crystal in our DFT code, 2 runs (2 to 8 atoms): 5 to 11 s each on 16 vCPUs (AMD EPYC, Intel Xeon).", "HSE06 band edges of a bulk crystal in our DFT code, 2 runs (2 to 8 atoms): 8 to 24 s each on 16 vCPUs (AMD EPYC).", "r²SCAN+rVV10 relaxation of a slab in our DFT code, 3 runs (80 to 208 atoms): 47 to 3,898 s each on 16 vCPUs (AMD EPYC).", "r²SCAN+rVV10 single point of a slab in our DFT code, 3 runs (80 to 208 atoms): 44 to 986 s each on 16 vCPUs (AMD EPYC, Intel Xeon).", "HSE06 band edges of CaPdF₆, at listed points and over the zone, in our DFT code (8 atoms): 17 s on 16 vCPUs (AMD EPYC).", "HSE06 band edges of PbS, at listed points and over the zone, in our DFT code (2 atoms): 9 s on 16 vCPUs (AMD EPYC).", "HSE06 band edges of PbS over the zone, without and with spin–orbit coupling, each started from r²SCAN, in our DFT code (2 atoms): 54 s on 16 vCPUs (Intel Xeon)."]}